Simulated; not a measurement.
{"material": "Fm-3m CaF₂(110) on P-4m2 InGaP₂(112) [zincblende (110)]", "family": "junctions of semiconductors and insulators", "design": {"substrate": "InGaP2", "film": "CaF2", "fit": 1}, "method": "One abrupt interface between two stoichiometric slabs in vacuum, at 0 K, with the film strained to the substrate. Indices are on the axes of each space group's standard setting. Each crystal was relaxed beforehand in r²SCAN+rVV10 in VASP. The learned potential PET-MAD ranked its faces and endings, and with D3 chose the arrangement, and but for magnetic metals and some other magnets set the film's thinning and inner displacements and each slab's far face, which DFT holds as they are. r²SCAN+rVV10 in our DFT code (PAW, 480 eV, dipole correction) relaxed up to 6 Å on each side of the interface, and the same atoms of each slab alone, for up to three pairs of endings. The values are those of the pair with the highest work of separation less the cost of its two cuts, which is the potential's less what the bare slabs gain in DFT. Band edges are those of the unstrained bulk crystals in HSE06, plus any spin–orbit shift from r²SCAN in VASP, lined up by the atoms' potentials in each slab's middle, and followed to the interface along any field there.", "check_against_measurements": {"summary": "The valence offsets were compared with published measurements on 103 pairs, whatever face was measured, and the conduction offsets on 40, many of them derived from measured gaps. They were 0.91 and 0.93 eV off (root mean square). Half of the valence offsets were within 0.38 eV, but 19 missed by over 1 eV, and the worst by 3.9 eV. Sorted afterwards, those with a face that is said to be made neutral by a partly filled plane, or with a warning of a field, did no better than predicting no change, and those with a gap of over 6 eV were about 1.2 eV off. The work and the dipole are unchecked. About a fifth of the library was added after this comparison: most of its magnets, ordered alloys and semimetals, every crystal of over 24 atoms, and those with Pr, Nd or a noble gas.", "properties": {"valence offset": {"bar": "missed, with a mean error in a change of 0.92 eV, against a bar of 0.35 and 1.76 for predicting no change", "least_change_taken_as_resolved": "0.95 eV"}, "conduction offset": {"bar": "missed, with a mean error in a change of 0.70 eV, against a bar of 0.35 and 1.42 for predicting no change", "least_change_taken_as_resolved": "0.95 eV"}}}, "known_limit": "Our DFT code often warns that a k-mesh, which is shifted off Γ, lacks the crystal's symmetry. For 107 bulk crystals with that warning, the HSE06 gaps were within 0.1 eV of VASP's. Its effect on the slabs is untested.", "warnings": ["InGaP₂ is a small ordered cell, which stands for a crystal whose mixed atoms are usually disordered. Its gap and band edges may differ from a random one's by a few tenths of an eV.", "Nothing tests how far the two crystals would react in time, or whether this interface could be grown. Other faces, endings or oxygen contents can give very different values."], "substrate": {"formula": "InGaP2", "space_group": "P-4m2", "lattice_lengths_A": [3.985, 3.985, 5.709], "face": "(112)", "cells_in_the_ending": 1, "outer_planes_before_relaxing": "InGaP₂, InGaP₂ at 2.1 Å", "on_the_relaxed_bare_face": "each element's outermost atom lies at a depth of 0.0 Å for P, 0.7 Å for In and 0.8 Å for Ga", "hse06_gap_eV": 1.78, "r2scan_rvv10_gap_without_spin_orbit_coupling_eV": 1.39, "spin_orbit_coupling_included": true, "bare_ionisation_energy_eV": 5.57, "bare_electron_affinity_eV": 3.79}, "film": {"formula": "CaF2", "space_group": "Fm-3m", "lattice_lengths_A": [5.427, 5.427, 5.427], "face": "(110)", "cells_in_the_ending": 1, "outer_planes_before_relaxing": "CaF₂, CaF₂ at 1.9 Å", "on_the_relaxed_bare_face": "each element's outermost atom lies at a depth of 0.0 Å for F and 0.2 Å for Ca", "note": "The lattice lengths are the unstrained crystal's, and the bare levels the strained film's.", "hse06_gap_eV": 9.49, "r2scan_rvv10_gap_without_spin_orbit_coupling_eV": 7.94, "spin_orbit_coupling_included": false, "bare_ionisation_energy_eV": 8.76, "bare_electron_affinity_eV": -0.74}, "fit": "2 cells of CaF₂(110) on 1 of InGaP₂(112), with [001] along [1-10], in 45.2 Å² and 104 atoms; the film is strained by +4.5% and +3.8% in the plane and −3.7% along its normal", "values": {"valence_offset_eV": -5.34, "conduction_offset_eV": 2.37, "work_of_separation_J_per_m2": 0.85, "shortest_distance_across_A": 1.99, "interface_dipole_eV": -2.15, "alignment": "straddling (type I), with the lower conduction edge in InGaP₂ and the higher valence edge in InGaP₂"}, "standard_errors": {}, "definitions": {"valence_offset_eV": "The film's valence edge less the substrate's.", "conduction_offset_eV": "The film's conduction edge less the substrate's.", "work_of_separation_J_per_m2": "The energy to part the interface into two relaxed slabs, with the film still strained.", "shortest_distance_across_A": "The shortest distance between an atom of the substrate and one of the film.", "interface_dipole_eV": "How far joining raises the film's levels against the substrate's, from where a common vacuum level puts them."}, "search": ["the learned potential PET-MAD, with D3's dispersion, relaxed 32 placings, and has a work of separation of 0.96 J/m² for this one", "InGaP₂ ends, before relaxing and in one cell of its face, in InGaP₂, InGaP₂ at 2.1 Å", "CaF₂ ends, before relaxing and in one cell of its face, in CaF₂, CaF₂ at 1.9 Å", "InGaP₂'s indices are on its ordered cell's axes, and its (112) is the (110) face of its parent zincblende"], "other_endings": [], "bonding": "shortest distance across 1.99 Å (F–Ga, the film's atom first); contacts within 1.17 times their covalent radii and 0.7 Å of both atoms' shortest: F–Ga 2.2 per nm² at 1.99 Å, F–In 2.2 per nm² at 2.26 Å, Ca–P 4.4 per nm² at 2.90 Å", "structure": {"cell_A": [[5.635, 0.0, 0.0], [0.0, 8.022, 0.0], [0.0, 0.0, 53.76]], "symbols": "P In Ga P P In Ga P P In Ga P P In Ga P P In Ga P P In Ga P P In Ga P P In Ga P P In Ga P P In Ga P P In Ga P Ca F F Ca F F Ca F F Ca F F Ca F F Ca F F Ca F F Ca F F Ca F F Ca F F Ca F F Ca F F Ca F F Ca F F Ca F F Ca F F Ca F F Ca F F Ca F F Ca F F", "substrate_atoms": 44, "positions_from_the_learned_potential_A": [[4.18, 1.66, 7.27], [5.26, 3.82, 7.93], [5.23, 7.75, 8.0], [3.95, 5.89, 7.42], [1.4, 7.71, 9.49], [2.82, 1.78, 9.45], [2.81, 5.79, 9.52], [1.41, 3.87, 9.67], [4.22, 5.73, 11.47], [5.62, 7.84, 11.59], [5.62, 3.8, 11.59], [4.18, 1.89, 11.62], [1.41, 3.74, 13.48], [2.82, 5.83, 13.57], [2.82, 1.82, 13.57], [1.41, 7.92, 13.65], [4.23, 1.76, 15.49], [-0.0, 3.85, 15.57], [-0.0, 7.86, 15.57], [4.23, 5.95, 15.66], [1.41, 7.8, 17.49], [2.82, 1.87, 17.58], [2.82, 5.89, 17.58], [1.41, 3.97, 17.66], [4.23, 5.83, 19.5], [-0.0, 7.92, 19.58], [-0.0, 3.91, 19.58], [4.23, 1.99, 19.67], [1.41, 3.85, 21.5], [2.82, 5.94, 21.59], [2.82, 1.93, 21.59], [1.41, 0.01, 21.67], [4.21, 1.86, 23.5], [0.0, 3.94, 23.61], [0.0, 7.97, 23.61], [4.23, 6.05, 23.66], [1.41, 7.9, 25.53], [2.83, 1.97, 25.63], [2.82, 5.98, 25.58], [1.42, 4.07, 25.68], [4.02, 5.89, 27.58], [5.39, 7.95, 27.45], [5.44, 4.05, 27.43], [4.23, 2.09, 27.71], [4.94, 3.97, 46.31], [0.59, 1.96, 46.49], [3.64, 1.96, 46.49], [2.12, 1.96, 44.73], [3.49, 3.97, 44.61], [0.74, 3.97, 44.6], [4.94, 3.97, 42.75], [0.69, 1.96, 42.79], [3.55, 1.97, 42.79], [2.12, 1.97, 40.93], [3.5, 3.97, 40.93], [0.74, 3.97, 40.93], [4.94, 3.97, 39.09], [0.69, 1.97, 39.09], [3.55, 1.97, 39.09], [2.12, 1.97, 37.24], [3.5, 3.97, 37.24], [0.74, 3.97, 37.24], [4.94, 3.97, 35.39], [0.69, 1.97, 35.39], [3.55, 1.97, 35.39], [2.13, 1.97, 33.57], [3.48, 3.97, 33.53], [0.72, 3.96, 33.49], [4.88, 3.97, 31.7], [0.71, 2.01, 31.52], [3.62, 1.93, 31.77], [2.27, 1.93, 29.9], [3.19, 3.96, 30.2], [0.75, 4.11, 29.14], [4.94, 7.98, 46.31], [0.59, 5.97, 46.49], [3.64, 5.97, 46.49], [2.12, 5.98, 44.73], [3.49, 7.98, 44.61], [0.74, 7.98, 44.6], [4.94, 7.98, 42.75], [0.69, 5.98, 42.79], [3.55, 5.98, 42.79], [2.12, 5.98, 40.93], [3.5, 7.98, 40.93], [0.74, 7.98, 40.93], [4.94, 7.98, 39.09], [0.69, 5.98, 39.09], [3.55, 5.98, 39.09], [2.12, 5.98, 37.24], [3.5, 7.98, 37.24], [0.74, 7.98, 37.24], [4.94, 7.98, 35.39], [0.69, 5.98, 35.39], [3.55, 5.98, 35.39], [2.13, 5.98, 33.57], [3.5, 7.98, 33.54], [0.74, 7.99, 33.46], [4.92, 7.98, 31.67], [0.71, 5.94, 31.57], [3.63, 6.0, 31.77], [2.24, 5.99, 29.91], [3.36, 7.98, 30.04], [0.79, 7.93, 29.41]], "relaxed_positions_A": [[4.18, 1.66, 7.27], [5.26, 3.82, 7.93], [5.23, 7.75, 8.0], [3.95, 5.89, 7.42], [1.4, 7.71, 9.49], [2.82, 1.78, 9.45], [2.81, 5.79, 9.52], [1.41, 3.87, 9.67], [4.22, 5.73, 11.47], [5.62, 7.84, 11.59], [5.62, 3.8, 11.59], [4.18, 1.89, 11.62], [1.41, 3.74, 13.48], [2.82, 5.83, 13.57], [2.82, 1.82, 13.57], [1.41, 7.92, 13.65], [4.23, 1.76, 15.49], [0.0, 3.85, 15.57], [0.0, 7.86, 15.57], [4.23, 5.95, 15.66], [1.41, 7.8, 17.49], [2.82, 1.87, 17.58], [2.82, 5.89, 17.58], [1.41, 3.97, 17.66], [4.23, 5.83, 19.5], [0.0, 7.92, 19.58], [0.0, 3.91, 19.58], [4.23, 1.99, 19.67], [1.41, 3.85, 21.5], [2.82, 5.94, 21.59], [2.82, 1.93, 21.59], [1.41, 0.01, 21.67], [4.21, 1.86, 23.52], [0.0, 3.94, 23.6], [0.01, 7.97, 23.6], [4.24, 6.05, 23.67], [1.42, 7.9, 25.55], [2.84, 1.97, 25.65], [2.83, 5.98, 25.58], [1.42, 4.07, 25.7], [4.0, 5.88, 27.6], [5.37, 7.94, 27.43], [5.43, 4.06, 27.42], [4.24, 2.1, 27.75], [4.96, 3.97, 46.21], [0.61, 1.96, 46.4], [3.66, 1.96, 46.4], [2.14, 1.96, 44.64], [3.51, 3.97, 44.51], [0.76, 3.97, 44.51], [4.96, 3.97, 42.66], [0.71, 1.96, 42.7], [3.57, 1.96, 42.7], [2.14, 1.97, 40.84], [3.52, 3.97, 40.84], [0.76, 3.97, 40.84], [4.96, 3.97, 39.0], [0.7, 1.96, 39.0], [3.57, 1.96, 39.0], [2.14, 1.97, 37.15], [3.52, 3.97, 37.15], [0.76, 3.97, 37.15], [4.96, 3.97, 35.3], [0.7, 1.96, 35.3], [3.57, 1.96, 35.3], [2.14, 1.97, 33.46], [3.5, 3.97, 33.47], [0.73, 3.96, 33.43], [4.9, 3.97, 31.59], [0.73, 2.01, 31.5], [3.67, 1.93, 31.71], [2.25, 1.93, 29.85], [3.1, 3.96, 30.24], [0.68, 4.15, 29.2], [4.96, 7.98, 46.21], [0.61, 5.97, 46.4], [3.66, 5.97, 46.4], [2.14, 5.97, 44.64], [3.51, 7.98, 44.51], [0.76, 7.98, 44.51], [4.96, 7.98, 42.66], [0.71, 5.97, 42.7], [3.57, 5.97, 42.7], [2.14, 5.98, 40.84], [3.52, 7.98, 40.84], [0.76, 7.98, 40.84], [4.96, 7.98, 39.0], [0.7, 5.98, 39.0], [3.57, 5.98, 39.0], [2.14, 5.98, 37.15], [3.52, 7.98, 37.15], [0.76, 7.98, 37.15], [4.96, 7.98, 35.3], [0.7, 5.98, 35.3], [3.57, 5.98, 35.3], [2.15, 5.97, 33.47], [3.5, 7.98, 33.48], [0.74, 7.99, 33.41], [4.94, 7.97, 31.57], [0.73, 5.94, 31.56], [3.66, 6.0, 31.71], [2.2, 5.98, 29.87], [3.27, 7.97, 30.05], [0.71, 7.91, 29.47]], "largest_force_eV_per_A": 0.069}, "run_times": ["structure search with the learned potential PET-MAD and D3 (104 atoms): 211 s on 16 vCPUs (AMD EPYC).", "r²SCAN+rVV10 potentials and edges of a bulk crystal in our DFT code, 2 runs (3 to 4 atoms): 5 to 9 s each on 16 vCPUs (AMD EPYC, Intel Xeon).", "HSE06 band edges of a bulk crystal in our DFT code, 2 runs (3 to 4 atoms): 5 to 8 s each on 16 vCPUs (AMD EPYC, Intel Xeon).", "r²SCAN+rVV10 relaxation of a slab in our DFT code, 3 runs (44 to 104 atoms): 31 to 218 s each on 16 vCPUs (AMD EPYC, Intel Xeon).", "r²SCAN+rVV10 single point of a slab in our DFT code, 3 runs (44 to 104 atoms): 18 to 105 s each on 16 vCPUs (AMD EPYC)."]}